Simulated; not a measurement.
{"property": "cleavage", "host": "HfO2", "host_structure": "baddeleyite", "plane": "(-2 0 1)", "series": ["The cleavage of baddeleyite HfO2", "The cleavage of baddeleyite crystals on (-2 0 1)"], "definition": "The work of separation is the energy to part the crystal at a cut, per unit area, and so is the sum of the two new faces' energies. The rigid one moves the two sides apart with no atom relaxed, and the traction is its slope with the opening. The cut is the one with the lowest relaxed work that was found in the plane's own cell, and the lowest work also counts any wider cell that was searched. Griffith's toughness is the stress intensity at which a sharp mode-I crack on this plane releases the lowest work, by anisotropic elasticity in plane strain. It is given as a range over the directions of the crack's front. It leaves out lattice trapping and plastic flow, so a ductile metal's real toughness is far higher. The z axis is the plane's normal, so a slab's upper face is (-2 0 1).", "method": "r²SCAN in VASP 6.6.1 (a patched build), on 84 atoms that are 17.0 Å thick, in a cell of 5.18 × 10.95 Å, with about 12.5 Å of vacuum once they're apart. The learned potential PET-MAD ranked 21 cuts of the plane's own cell, and searched the lowest for other forms, in 158 relaxations from shakes and bursts of heat. No wider cell was searched. r²SCAN then relaxed the starts that are listed, and every value and structure here is DFT's. No atom was added or removed, and a reconstruction of a longer period would be missed. Forms in which N or O pairs as in a molecule were left out, where there was any other. Proposed forms in which a layer peels off were left out, since in a metastable crystal they begin another phase. So were clean faces on which the search's heat or hard shakes had put an atom on another element's site, or sunk one metal below another, which takes diffusion. The slab's middle, with 22 of its atoms, was held as in the crystal. The rest was relaxed on 4 k-points, and the energy is on 12 k-points, with Gaussian smearing of 0.07 eV and, where its faces differ, a dipole correction. A relaxation had that only if the slab has a gap and its two vacuum levels differ by over 1 eV. The closed cell has the same points in the plane, and its cut was opened by lengthening its third vector. All values are from plane waves to 600 eV and the PAW datasets Hf_sv_GW and O_GW_new. Stresses were corrected for the basis's Pulay stress. Moments, parallel on each face, were tried on the atoms that lose bonds, in the rigid cut and in any low slab with a gap under 0.6 eV. A magnetic state is given if it's over 4 meV lower, so where moments are just setting in, a traction can be too high by a few per cent of the peak. PBEsol and r²SCAN+rVV10 repeated the key energies, and the traction at r²SCAN's peak, as single points on its structures, strained to their own lattices, but for r²SCAN+rVV10, which is on r²SCAN's. HSE06 repeated the relaxed work on the unstrained structures and 4 k-points, with r²SCAN's change to the finer mesh added. The other functionals had the starting moments of r²SCAN's magnetic states, and tried no others. Bader's charges are from critic2. Neighbours are listed out to 2.49 Å, or to 1.22 times the nearest one's distance if that is more, and gaps are those on the k-mesh. There is no spin–orbit coupling, zero-point motion or temperature.", "known_errors": "On the cases calculated so far, the main method missed its check against published measurements, most of them taken from abstracts or at second hand: Griffith's toughness was off by 31% (0.18 MPa√m) at the median of 37 measured planes of brittle crystals, and too low in 25, and the order was right in 92% of the pairs whose measurements differ by over 30%. The plane of lowest toughness was one that is seen to cleave most readily in 36 of 47 crystals. In a sample of planes, a finer k-mesh or a thicker slab moved the work by under 1%, but by 3% where a face reconstructs deeply. Single points in a second code, our DFT code, on the same structures gave most works within 2%, and all within about 4%. With dispersion a slab still attracts its images: twice the vacuum raised such functionals' works by up to 0.013 J/m², which is 3% of a layered crystal's. A harder search of the wider cells was then added wherever a wider form competes, except in metallic elements, but such a plane may have a still lower one. The traction is that of the cut of the lowest rigid work, and on the learned potential another cut's peak is over 10% lower in 4% of planes.", "rigid_work_of_separation_J_per_m2": {"r2SCAN": 5.9, "PBEsol": 5.5, "r2SCAN+rVV10": 6.38}, "relaxed_work_of_separation_J_per_m2": {"r2SCAN": 3.69, "PBEsol": 3.43, "r2SCAN+rVV10": 4.18, "HSE06": 3.37}, "agreement_on_the_lowest_work": "The methods span 0.81 J/m², or 22% of their mean size.", "peak_traction_GPa": {"r2SCAN": 39.5, "PBEsol": 37.7, "r2SCAN+rVV10": 41.1}, "agreement_on_the_traction": "The methods span 3.4 GPa, or 9% of their mean size.", "opening_at_the_peak_r2SCAN_ang": 0.53, "Griffith_toughness_r2SCAN_MPa_sqrt_m": [0.99, 1.01], "stiffness_along_the_normal_r2SCAN_GPa": 287, "cut": {"bonds_broken_in_the_cell": "2 Hf–O of 2.04 Å, 4 Hf–O of 2.05 Å, 2 Hf–O of 2.16 Å, 2 Hf–O of 2.23 Å, 2 O–O of 2.53 Å", "outermost_atoms": "1 O on both faces", "gap_between_its_atomic_planes_ang": 0.24, "bonds_broken_per_nm2": 21.2, "rigid_work_per_broken_bond_r2SCAN_eV": 1.74}, "perfect_crystal_r2SCAN": {"space_group": "P2_1/c (14)", "conventional_cell_to_which_the_indices_refer": {"a_ang": 5.109, "b_ang": 5.18, "c_ang": 5.281, "beta": 99.51}, "gap_eV": 4.55, "atoms": [{"element": "O", "neighbours_ang": "2 Hf at 2.047, 1 Hf at 2.136", "bader_charge_e": -1.3}, {"element": "Hf", "neighbours_ang": "2 O at 2.047, 2 O at 2.137, 1 O at 2.163, 2 O at 2.235", "bader_charge_e": 2.66}, {"element": "O", "neighbours_ang": "1 Hf at 2.139, 1 Hf at 2.163, 2 Hf at 2.235, 1 O at 2.530, 1 O at 2.565", "bader_charge_e": -1.36}]}, "rigid_opening_r2SCAN": {"columns": ["opening_ang", "energy_J_per_m2", "traction_GPa", "gap_eV"], "rows": ["0 | 0.0 | 0.03 | 4.63", "0.15 | 0.183 | 22.4 | 4.39", "0.3 | 0.617 | 34.2 | 4.11", "0.45 | 1.172 | 39.0 | 3.85", "0.53 | 1.487 | 39.5 | 3.72", "0.6 | 1.762 | 39.3 | 3.62", "0.8 | 2.517 | 35.9 | 3.35", "1.05 | 3.332 | 29.3 | 3.06", "1.4 | 4.193 | 20.3 | 2.73", "1.9 | 4.957 | 11.2 | 2.12", "2.6 | 5.479 | 4.73 | 1.44", "3.6 | 5.752 | 1.46 | 1.04", "apart | 5.9 | – | 0.74"]}, "starts_on_the_coarser_mesh_r2SCAN": [{"start": "the rigid cut", "work_J_per_m2": 3.69, "ended": "as the one given"}, {"start": "the rigid cut", "cut": {"bonds_broken_in_the_cell": "2 Hf–O of 2.04 Å, 2 Hf–O of 2.05 Å, 4 Hf–O of 2.16 Å, 2 Hf–O of 2.23 Å, 2 Hf–O of 2.24 Å, 4 O–O of 2.53 Å, 1 O–O of 2.57 Å", "outermost_atoms": "1 O on both faces", "gap_between_its_atomic_planes_ang": 0.41}, "work_J_per_m2": 3.88}, {"start": "a shake of the best", "work_J_per_m2": 3.69}], "relaxed_slab_r2SCAN": {"slab_gap_eV": 4.37, "ionisation_energy_of_the_highest_filled_level_which_may_be_a_surface_state_eV": 6.64, "outermost_atoms_of_either_face": [{"element": "O", "depth_ang": 0.0, "moved_outwards_ang": 0.26, "moved_sideways_ang": 0.91, "neighbours_ang": "1 Hf at 1.959, 1 Hf at 2.060", "bader_charge_e": -1.26}, {"element": "O", "depth_ang": 0.58, "moved_outwards_ang": -0.04, "moved_sideways_ang": 0.1, "neighbours_ang": "1 Hf at 2.090, 2 Hf at 2.131, 1 O at 2.534", "bader_charge_e": -1.34}, {"element": "Hf", "depth_ang": 0.7, "moved_outwards_ang": -0.33, "moved_sideways_ang": 0.15, "neighbours_ang": "1 O at 1.959, 1 O at 2.027, 1 O at 2.043, 1 O at 2.079, 1 O at 2.090", "bader_charge_e": 2.53}, {"element": "O", "depth_ang": 1.01, "moved_outwards_ang": 0.22, "moved_sideways_ang": 0.29, "neighbours_ang": "1 Hf at 1.948, 1 Hf at 2.009", "bader_charge_e": -1.22}, {"element": "O", "depth_ang": 1.01, "moved_outwards_ang": -0.06, "moved_sideways_ang": 0.09, "neighbours_ang": "1 Hf at 2.027, 1 Hf at 2.116, 1 Hf at 2.177", "bader_charge_e": -1.32}], "structure": {"cell_ang": [[5.18, 0.0, 0.0], [0.0, 10.946, 0.0], [0.0, 0.0, 29.3]], "atoms_ang": ["O -4.018 13.222 5.994", "Hf -2.907 11.766 6.692", "O -1.427 10.295 6.576", "O -3.912 10.034 6.999", "Hf -2.376 8.515 7.265", "O -1.897 6.645 7.000", "O -4.125 15.906 7.232", "Hf -4.864 14.152 7.626", "O -1.346 12.708 7.691", "O -3.953 12.303 8.363", "Hf -0.255 10.708 8.305", "O -0.976 8.777 8.604", "O -3.593 18.591 8.602", "Hf -2.797 16.613 8.506", "O -1.296 15.049 8.849", "O -3.832 14.626 9.397", "Hf -2.347 13.163 9.622", "O -1.751 11.132 9.657", "O -4.318 20.919 9.897", "Hf -4.969 18.875 10.077", "O -1.247 17.363 10.154", "O -3.900 17.014 10.526", "Hf -0.191 15.507 10.722", "O -0.805 13.461 10.853", "O -3.400 23.309 11.170", "Hf -2.811 21.256 11.224", "O -1.349 19.710 11.408", "O -3.847 19.339 11.819", "Hf -2.372 17.782 11.954", "O -1.727 15.768 12.073", "O -4.331 25.655 12.323", "Hf -4.963 23.602 12.437", "O -1.254 22.059 12.608", "O -3.926 21.704 13.017", "Hf -0.217 20.161 13.189", "O -0.849 18.125 13.299", "O -3.439 27.983 13.542", "Hf -2.807 25.946 13.652", "O -1.336 24.403 13.824", "O -3.844 24.048 14.233", "Hf -2.373 22.505 14.404", "O -1.741 20.469 14.514", "O -4.331 30.327 14.758", "Hf -4.963 28.290 14.868", "O -1.254 26.747 15.039", "O -3.926 26.393 15.448", "Hf -0.217 24.850 15.620", "O -0.849 22.813 15.730", "O -3.439 32.671 15.973", "Hf -2.807 30.634 16.083", "O -1.336 29.091 16.254", "O -3.844 28.737 16.663", "Hf -2.373 27.194 16.835", "O -1.741 25.141 16.949", "O -4.317 35.028 17.198", "Hf -4.962 33.014 17.318", "O -1.257 31.457 17.453", "O -3.939 31.086 17.863", "Hf -0.221 29.540 18.047", "O -0.810 27.486 18.102", "O -3.395 37.335 18.419", "Hf -2.781 35.289 18.550", "O -1.310 33.782 18.746", "O -3.837 33.433 19.118", "Hf -2.379 31.921 19.195", "O -1.728 29.877 19.375", "O -4.342 39.664 19.614", "Hf -4.937 37.632 19.650", "O -1.242 36.170 19.875", "O -3.886 35.747 20.423", "Hf -0.207 34.182 20.766", "O -1.003 32.204 20.669", "O -3.566 42.019 20.668", "Hf -2.845 40.087 20.966", "O -1.363 38.493 20.908", "O -3.936 38.088 21.580", "Hf -2.274 36.644 21.646", "O -1.535 34.889 22.039", "O -4.487 44.151 22.271", "Hf -4.966 42.281 22.006", "O -1.322 40.762 22.272", "O -4.017 40.501 22.696", "Hf -0.317 39.029 22.580", "O -1.428 37.574 23.278"]}}, "run_times": ["r²SCAN relaxation of the crystal, in VASP (12 atoms): 410 s on 32 vCPUs (AMD EPYC).", "a search of cuts and their faces on the learned potential PET-MAD (84 atoms): 1,390 s on 16 vCPUs (AMD EPYC).", "r²SCAN relaxation of a slab, in VASP, 3 runs (84 atoms): 2,117 to 32,061 s each on 32 vCPUs (AMD EPYC).", "r²SCAN relaxation of a slab, from a shake, in VASP (84 atoms): 6,920 s on 32 vCPUs (Intel Xeon).", "r²SCAN single point of a slab, in VASP, 5 runs (84 atoms): 1,140 to 14,159 s each on 32 vCPUs (AMD EPYC).", "r²SCAN single point of the closed cell, in VASP, 2 runs (84 atoms): 478 to 858 s each on 32 vCPUs (AMD EPYC, Intel Xeon).", "r²SCAN single point of a partly opened cut, in VASP, 11 runs (84 atoms): 519 to 1,897 s each on 32 vCPUs (AMD EPYC).", "PBEsol relaxation of the crystal, in VASP (12 atoms): 222 s on 32 vCPUs (AMD EPYC).", "PBEsol single point of the closed cell, in VASP (84 atoms): 625 s on 32 vCPUs (AMD EPYC).", "PBEsol single point of a slab, in VASP, 2 runs (84 atoms): 1,928 to 2,465 s each on 32 vCPUs (AMD EPYC).", "PBEsol single point of a partly opened cut, in VASP (84 atoms): 1,027 s on 32 vCPUs (Intel Xeon).", "r²SCAN+rVV10 single point of the closed cell, in VASP (84 atoms): 665 s on 32 vCPUs (Intel Xeon).", "r²SCAN+rVV10 single point of a slab, in VASP, 2 runs (84 atoms): 1,934 to 3,305 s each on 32 vCPUs (AMD EPYC).", "r²SCAN+rVV10 single point of a partly opened cut, in VASP (84 atoms): 937 s on 32 vCPUs (AMD EPYC).", "HSE06 single point of the closed cell, in VASP (84 atoms): 9,251 s on 32 vCPUs (AMD EPYC).", "HSE06 single point of a slab, in VASP (84 atoms): 15,201 s on 32 vCPUs (Intel Xeon).", "r²SCAN phonons and stiffness of the unstrained crystal, in VASP (24 atoms): 1,465 s on 32 vCPUs (Intel Xeon)."]}